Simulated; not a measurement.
{"formula": "RbAuI6", "space_group": "P-1", "property": "Bader charges", "method": {"name": "r²SCAN+rVV10, with Bader's analysis of the density", "program": "our DFT code", "known_error": "In our tests on over 100 crystals, our DFT code's and VASP's mean charges of an element differed by 0.01 e in the median, and by about 0.3 e at most, in perchlorates, where our DFT code's match a calculation with all the electrons."}, "notes": ["Sites are numbered by element in the order of the structure's list, and are given only where an element's atoms differ by 0.05 e or more.", "A Bader charge is not an oxidation state: in a salt it's usually smaller, and in an alloy it also counts how the atoms share the space.", "Our own script averages the atoms' charges, and gives any maximum of the density on a bond between two like atoms of a non-metal or metalloid to those atoms.", "The values leave out spin–orbit coupling."], "caution": "The crystal's structure or ground state is in some doubt; see the notes after the results.", "structure": {"cell": {"a": 6.009, "b": 7.524, "c": 7.687, "alpha": 98.57, "beta": 97.78, "gamma": 104.6}, "sites": [["Rb", "1a", 0, 0, 0], ["Au", "1f", 0.5, 0, 0.5], ["I", "2i", 0.2137, 0.5696, 0.1209], ["I", "2i", 0.2662, 0.2367, 0.6149], ["I", "2i", 0.3861, 0.8011, 0.7479]], "relaxed_in": "r²SCAN+rVV10", "starting_structure": "a guess, made by putting other elements into another crystal's structure, and relaxing or resizing it with learned potentials"}, "values": {"mean_charges_e": {"Rb": 0.84, "Au": 0.12, "I": -0.16}, "charges_of_unlike_sites_e": {"I1": -0.1, "I2": -0.14, "I3": -0.25}, "mean_basin_volumes_Å3": {"Rb": 30.1, "Au": 25.1, "I": 45.1}}, "ground_state": {"method": "r²SCAN+rVV10", "program": "our DFT code", "energy_above_hull_meV_per_atom": 6, "magnetic_order": "none"}, "notes_on_the_results": {"notes": ["The remaining notes are on the crystal's structure and ground state.", "The crystal's relaxation moved far from the starting structure.", "Learned potentials relaxed some other structures of this formula and put them higher, and DFT didn't calculate them, so one may still be lower.", "In our tests on compounds of Rh, Ir, Pd, Pt or Au with oxygen or a halogen, so narrow a gap in r²SCAN+rVV10 was typically 45 to 65% narrower than HSE06's, which may itself be too wide."]}, "run_times": {"this_property": ["Our DFT code, r²SCAN+rVV10 single point with Bader charges (8 atoms, 120 k-points): 13 s on 16 vCPUs (Intel Xeon)."]}}